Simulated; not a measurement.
{"material": "I4₁/amd ZrSiO₄(100) on P3₁21 Te(10-10)", "family": "junctions of semiconductors and insulators", "design": {"substrate": "Te", "film": "ZrSiO4", "fit": 1}, "method": "One abrupt interface between two stoichiometric slabs in vacuum, at 0 K, with the film strained to the substrate. Indices are on the axes of each space group's standard setting. Each crystal was relaxed beforehand in r²SCAN+rVV10 in VASP. The learned potential PET-MAD ranked its faces and endings, and with D3 chose the arrangement, and but for magnetic metals and some other magnets set the film's thinning and inner displacements and each slab's far face, which DFT holds as they are. r²SCAN+rVV10 in our DFT code (PAW, 480 eV, dipole correction) relaxed up to 6 Å on each side of the interface, and the same atoms of each slab alone, for up to three pairs of endings. The values are those of the pair with the highest work of separation less the cost of its two cuts, which is the potential's less what the bare slabs gain in DFT. Band edges are those of the unstrained bulk crystals in HSE06, plus any spin–orbit shift from r²SCAN in VASP, lined up by the atoms' potentials in each slab's middle, and followed to the interface along any field there.", "check_against_measurements": {"summary": "The valence offsets were compared with published measurements on 103 pairs, whatever face was measured, and the conduction offsets on 40, many of them derived from measured gaps. They were 0.91 and 0.93 eV off (root mean square). Half of the valence offsets were within 0.38 eV, but 19 missed by over 1 eV, and the worst by 3.9 eV. Sorted afterwards, those with a face that is said to be made neutral by a partly filled plane, or with a warning of a field, did no better than predicting no change, and those with a gap of over 6 eV were about 1.2 eV off. The work and the dipole are unchecked. About a fifth of the library was added after this comparison: most of its magnets, ordered alloys and semimetals, every crystal of over 24 atoms, and those with Pr, Nd or a noble gas.", "properties": {"valence offset": {"bar": "missed, with a mean error in a change of 0.92 eV, against a bar of 0.35 and 1.76 for predicting no change", "least_change_taken_as_resolved": "0.95 eV"}, "conduction offset": {"bar": "missed, with a mean error in a change of 0.70 eV, against a bar of 0.35 and 1.42 for predicting no change", "least_change_taken_as_resolved": "0.95 eV"}}}, "warnings": ["Nothing tests how far the two crystals would react in time, or whether this interface could be grown. Other faces, endings or oxygen contents can give very different values."], "substrate": {"formula": "Te", "space_group": "P3_121", "lattice_lengths_A": [4.467, 4.467, 5.95], "face": "(10-10)", "cells_in_the_ending": 1, "outer_planes_before_relaxing": "Te, Te at 1.0 Å, Te at 2.1 Å", "hse06_gap_eV": 0.41, "r2scan_rvv10_gap_without_spin_orbit_coupling_eV": 0.34, "spin_orbit_coupling_included": true, "bare_ionisation_energy_eV": 4.7, "bare_electron_affinity_eV": 4.29}, "film": {"formula": "ZrSiO4", "space_group": "I4_1/amd", "lattice_lengths_A": [6.605, 6.605, 5.99], "face": "(100)", "cells_in_the_ending": 1, "outer_planes_before_relaxing": "O₂, Zr₂Si₂O₄ at 1.2 Å, O₂ at 2.4 Å", "on_the_relaxed_bare_face": "each element's outermost atom lies at a depth of 0.0 Å for O, 1.1 Å for Si and 1.2 Å for Zr", "note": "The lattice lengths are the unstrained crystal's, and the bare levels the strained film's.", "hse06_gap_eV": 6.49, "r2scan_rvv10_gap_without_spin_orbit_coupling_eV": 5.27, "spin_orbit_coupling_included": true, "bare_ionisation_energy_eV": 9.0, "bare_electron_affinity_eV": 2.51}, "fit": "2 cells of ZrSiO₄(100) on 3 of Te(10-10), with [001] along [0001], in 79.7 Å² and 198 atoms; the film is strained by +1.4% and −0.7% in the plane and +0.2% along its normal", "values": {"valence_offset_eV": -3.5, "conduction_offset_eV": 2.58, "work_of_separation_J_per_m2": 0.38, "shortest_distance_across_A": 3.08, "interface_dipole_eV": 0.8, "alignment": "straddling (type I), with the lower conduction edge in Te and the higher valence edge in Te"}, "standard_errors": {}, "definitions": {"valence_offset_eV": "The film's valence edge less the substrate's.", "conduction_offset_eV": "The film's conduction edge less the substrate's.", "work_of_separation_J_per_m2": "The energy to part the interface into two relaxed slabs, with the film still strained.", "shortest_distance_across_A": "The shortest distance between an atom of the substrate and one of the film.", "interface_dipole_eV": "How far joining raises the film's levels against the substrate's, from where a common vacuum level puts them."}, "search": ["the learned potential PET-MAD, with D3's dispersion, relaxed 32 placings, and has a work of separation of 0.39 J/m² for this one", "Te ends, before relaxing and in one cell of its face, in Te, Te at 1.0 Å, Te at 2.1 Å", "ZrSiO₄ ends, before relaxing and in one cell of its face, in O₂, Zr₂Si₂O₄ at 1.2 Å, O₂ at 2.4 Å"], "other_endings": [], "bonding": "shortest distance across 3.08 Å (O–Te, the film's atom first); contacts within 1.17 times their covalent radii and 0.7 Å of both atoms' shortest: Zr–Te 3.8 per nm² at 3.35–3.60 Å", "structure": {"cell_A": [[0.0, 5.95, 0.0], [-13.4, 0.0, 0.0], [0.0, 0.0, 56.0]], "symbols": "Te Te Te Te Te Te Te Te Te Te Te Te Te Te Te Te Te Te Te Te Te Te Te Te Te Te Te Te Te Te Te Te Te Te Te Te Te Te Te Te Te Te Te Te Te Te Te Te Te Te Te Te Te Te O O Zr Zr Si Si O O O O O O O O Zr Zr Si Si O O O O O O O O Zr Zr Si Si O O O O O O O O Zr Zr Si Si O O O O O O O O Zr Zr Si Si O O O O O O O O Zr Zr Si Si O O O O O O O O Zr Zr Si Si O O O O O O O O Zr Zr Si Si O O O O O O O O Zr Zr Si Si O O O O O O O O Zr Zr Si Si O O O O O O O O Zr Zr Si Si O O O O O O O O Zr Zr Si Si O O O O O O", "substrate_atoms": 54, "positions_from_the_learned_potential_A": [[-6.18, 5.84, 6.86], [-7.86, 1.9, 7.77], [-6.12, 3.88, 8.88], [-8.36, 5.94, 10.78], [-5.65, 1.98, 11.79], [-8.34, 3.97, 12.82], [-6.11, 0.0, 14.63], [-7.88, 1.98, 15.66], [-6.11, 3.97, 16.68], [-8.34, 0.0, 18.5], [-5.65, 1.98, 19.53], [-8.34, 3.97, 20.55], [-6.11, 0.0, 22.37], [-7.88, 1.98, 23.39], [-6.12, 3.97, 24.41], [-8.48, 0.12, 26.4], [-5.61, 2.03, 27.3], [-8.71, 4.07, 28.36], [-1.72, 5.84, 6.86], [-3.4, 1.9, 7.77], [-1.65, 3.88, 8.88], [-3.89, 5.94, 10.78], [-1.18, 1.98, 11.79], [-3.87, 3.97, 12.82], [-1.64, 0.0, 14.63], [-3.42, 1.98, 15.66], [-1.64, 3.97, 16.68], [-3.87, 0.0, 18.5], [-1.18, 1.98, 19.53], [-3.87, 3.97, 20.55], [-1.64, 0.0, 22.37], [-3.42, 1.98, 23.39], [-1.65, 3.98, 24.44], [-3.9, 0.13, 26.15], [-1.41, 2.0, 27.26], [-3.87, 4.05, 28.16], [-10.65, 5.84, 6.86], [-12.33, 1.9, 7.77], [-10.58, 3.88, 8.88], [-12.83, 5.94, 10.78], [-10.12, 1.98, 11.79], [-12.81, 3.97, 12.82], [-10.57, 0.0, 14.63], [-12.35, 1.98, 15.66], [-10.57, 3.97, 16.68], [-12.81, 0.0, 18.5], [-10.12, 1.98, 19.53], [-12.81, 3.97, 20.55], [-10.57, 0.0, 22.37], [-12.35, 1.98, 23.39], [-10.58, 3.97, 24.44], [-12.96, 0.06, 26.3], [-10.36, 2.06, 27.28], [-12.99, 3.93, 28.22], [-6.62, 3.72, 49.14], [-9.97, 4.7, 49.14], [-9.97, 0.42, 47.93], [-6.62, 2.05, 47.93], [-6.62, 4.93, 48.08], [-9.97, 3.49, 48.08], [-7.82, 0.1, 48.1], [-8.77, 2.37, 48.09], [-5.42, 0.11, 48.1], [-4.47, 2.37, 48.1], [-9.98, 4.48, 46.74], [-6.62, 3.95, 46.74], [-9.97, 0.89, 45.89], [-6.62, 1.58, 45.89], [-6.62, 3.48, 44.67], [-9.97, 4.94, 44.67], [-9.97, 1.98, 44.67], [-6.62, 0.49, 44.67], [-4.5, 3.04, 44.66], [-5.39, 5.38, 44.66], [-8.74, 3.04, 44.67], [-7.85, 5.38, 44.67], [-6.62, 1.56, 43.45], [-9.97, 0.91, 43.45], [-6.63, 3.89, 42.58], [-9.96, 4.53, 42.58], [-9.97, 0.49, 41.36], [-6.62, 1.98, 41.36], [-6.62, 4.96, 41.36], [-9.97, 3.46, 41.36], [-7.85, 0.07, 41.36], [-8.74, 2.4, 41.36], [-5.39, 0.07, 41.36], [-4.5, 2.4, 41.37], [-9.97, 4.54, 40.14], [-6.62, 3.89, 40.14], [-9.98, 0.91, 39.28], [-6.61, 1.56, 39.27], [-6.62, 3.47, 38.06], [-9.97, 4.96, 38.06], [-9.97, 1.99, 38.06], [-6.62, 0.49, 38.06], [-4.5, 3.05, 38.06], [-5.4, 5.38, 38.05], [-8.74, 3.05, 38.06], [-7.85, 5.37, 38.06], [-6.62, 1.56, 36.84], [-9.97, 0.91, 36.84], [-6.63, 3.89, 35.97], [-9.96, 4.53, 35.97], [-9.98, 0.5, 34.76], [-6.62, 1.97, 34.77], [-6.62, 4.97, 34.76], [-9.97, 3.47, 34.75], [-7.85, 0.07, 34.75], [-8.74, 2.41, 34.75], [-5.39, 0.07, 34.76], [-4.5, 2.41, 34.75], [-9.98, 4.55, 33.53], [-6.61, 3.88, 33.55], [-10.0, 0.96, 32.7], [-6.61, 1.51, 32.7], [-6.62, 3.41, 31.53], [-9.97, 5.01, 31.49], [-9.97, 1.96, 31.38], [-6.62, 0.52, 31.38], [-4.48, 3.06, 31.37], [-5.42, 5.35, 31.34], [-8.76, 3.06, 31.42], [-7.82, 5.35, 31.38], [-6.66, 1.72, 30.3], [-3.28, 0.78, 30.24], [-13.32, 3.72, 49.14], [-3.27, 4.7, 49.14], [-3.27, 0.42, 47.93], [-13.32, 2.05, 47.93], [-13.32, 4.93, 48.08], [-3.27, 3.49, 48.08], [-1.12, 0.1, 48.1], [-2.07, 2.37, 48.09], [-12.12, 0.11, 48.1], [-11.17, 2.37, 48.1], [-3.28, 4.48, 46.74], [-13.32, 3.95, 46.74], [-3.27, 0.89, 45.89], [-13.32, 1.58, 45.89], [-13.32, 3.48, 44.67], [-3.27, 4.94, 44.67], [-3.27, 1.98, 44.67], [-13.32, 0.49, 44.67], [-11.2, 3.04, 44.66], [-12.09, 5.38, 44.66], [-2.04, 3.04, 44.67], [-1.15, 5.38, 44.67], [-13.32, 1.56, 43.45], [-3.27, 0.91, 43.45], [-13.33, 3.89, 42.58], [-3.26, 4.53, 42.58], [-3.27, 0.49, 41.36], [-13.32, 1.98, 41.36], [-13.32, 4.96, 41.36], [-3.27, 3.46, 41.36], [-1.15, 0.07, 41.36], [-2.05, 2.4, 41.36], [-12.09, 0.07, 41.36], [-11.2, 2.4, 41.37], [-3.27, 4.54, 40.14], [-13.32, 3.89, 40.14], [-3.28, 0.91, 39.28], [-13.31, 1.56, 39.27], [-13.32, 3.47, 38.06], [-3.27, 4.96, 38.06], [-3.27, 1.99, 38.06], [-13.32, 0.49, 38.06], [-11.2, 3.05, 38.06], [-12.09, 5.38, 38.05], [-2.04, 3.05, 38.06], [-1.15, 5.37, 38.06], [-13.32, 1.56, 36.84], [-3.27, 0.91, 36.84], [-13.33, 3.89, 35.97], [-3.26, 4.53, 35.97], [-3.27, 0.51, 34.76], [-13.32, 1.97, 34.76], [-13.32, 4.96, 34.75], [-3.27, 3.47, 34.75], [-1.15, 0.07, 34.75], [-2.04, 2.41, 34.74], [-12.09, 0.07, 34.75], [-11.21, 2.41, 34.75], [-3.27, 4.55, 33.52], [-13.32, 3.88, 33.53], [-3.26, 0.95, 32.67], [-13.33, 1.53, 32.67], [-13.32, 3.43, 31.48], [-3.28, 5.01, 31.48], [-3.27, 1.95, 31.35], [-13.32, 0.52, 31.36], [-11.17, 3.08, 31.32], [-12.11, 5.36, 31.37], [-2.07, 3.08, 31.3], [-1.13, 5.36, 31.35], [-13.3, 1.69, 30.25], [-9.94, 0.78, 30.29]], "relaxed_positions_A": [[-6.18, 5.84, 6.86], [-7.86, 1.9, 7.77], [-6.12, 3.88, 8.88], [-8.36, 5.94, 10.78], [-5.65, 1.98, 11.79], [-8.34, 3.97, 12.82], [-6.11, 0.0, 14.63], [-7.88, 1.98, 15.66], [-6.11, 3.97, 16.68], [-8.34, 0.0, 18.5], [-5.65, 1.98, 19.53], [-8.34, 3.97, 20.55], [-6.11, 0.0, 22.37], [-7.88, 1.98, 23.39], [-6.12, 3.96, 24.42], [-8.4, 0.09, 26.28], [-5.63, 2.01, 27.24], [-8.6, 4.07, 28.29], [-1.72, 5.84, 6.86], [-3.4, 1.9, 7.77], [-1.65, 3.88, 8.88], [-3.89, 5.94, 10.78], [-1.18, 1.98, 11.79], [-3.87, 3.97, 12.82], [-1.64, 0.0, 14.63], [-3.42, 1.98, 15.66], [-1.64, 3.97, 16.68], [-3.87, 0.0, 18.5], [-1.18, 1.98, 19.53], [-3.87, 3.97, 20.55], [-1.64, 0.0, 22.37], [-3.42, 1.98, 23.39], [-1.65, 3.97, 24.43], [-3.89, 0.11, 26.14], [-1.33, 1.99, 27.23], [-3.91, 4.04, 28.15], [-10.65, 5.84, 6.86], [-12.33, 1.9, 7.77], [-10.58, 3.88, 8.88], [-12.83, 5.94, 10.78], [-10.12, 1.98, 11.79], [-12.81, 3.97, 12.82], [-10.57, 0.0, 14.63], [-12.35, 1.98, 15.66], [-10.57, 3.97, 16.68], [-12.81, 0.0, 18.5], [-10.12, 1.98, 19.53], [-12.81, 3.97, 20.55], [-10.57, 0.0, 22.37], [-12.35, 1.98, 23.39], [-10.58, 3.97, 24.42], [-12.9, 0.05, 26.27], [-10.23, 2.03, 27.23], [-12.92, 3.93, 28.19], [-6.62, 3.72, 49.15], [-9.97, 4.7, 49.15], [-9.97, 0.42, 47.93], [-6.62, 2.05, 47.93], [-6.62, 4.93, 48.09], [-9.97, 3.49, 48.09], [-7.82, 0.11, 48.11], [-8.77, 2.37, 48.1], [-5.42, 0.11, 48.11], [-4.47, 2.37, 48.11], [-9.97, 4.48, 46.74], [-6.62, 3.95, 46.74], [-9.97, 0.89, 45.89], [-6.62, 1.58, 45.89], [-6.62, 3.48, 44.68], [-9.97, 4.94, 44.68], [-9.97, 1.98, 44.68], [-6.62, 0.49, 44.68], [-4.5, 3.04, 44.67], [-5.39, 5.38, 44.67], [-8.74, 3.04, 44.67], [-7.85, 5.39, 44.67], [-6.62, 1.56, 43.46], [-9.97, 0.91, 43.46], [-6.62, 3.89, 42.59], [-9.96, 4.54, 42.59], [-9.97, 0.49, 41.37], [-6.62, 1.98, 41.37], [-6.62, 4.96, 41.37], [-9.97, 3.46, 41.37], [-7.85, 0.07, 41.37], [-8.74, 2.4, 41.37], [-5.39, 0.07, 41.37], [-4.5, 2.4, 41.37], [-9.97, 4.54, 40.15], [-6.62, 3.89, 40.15], [-9.97, 0.91, 39.28], [-6.61, 1.56, 39.28], [-6.62, 3.47, 38.06], [-9.97, 4.96, 38.06], [-9.97, 1.99, 38.06], [-6.62, 0.49, 38.06], [-4.5, 3.05, 38.06], [-5.39, 5.38, 38.06], [-8.74, 3.05, 38.06], [-7.85, 5.37, 38.06], [-6.62, 1.56, 36.84], [-9.97, 0.91, 36.84], [-6.62, 3.89, 35.97], [-9.96, 4.54, 35.97], [-9.97, 0.5, 34.76], [-6.62, 1.97, 34.76], [-6.62, 4.96, 34.76], [-9.97, 3.47, 34.75], [-7.85, 0.07, 34.76], [-8.74, 2.41, 34.76], [-5.38, 0.06, 34.77], [-4.5, 2.41, 34.76], [-9.97, 4.56, 33.54], [-6.61, 3.87, 33.55], [-9.99, 0.96, 32.7], [-6.61, 1.51, 32.7], [-6.62, 3.41, 31.52], [-9.97, 5.01, 31.48], [-9.97, 1.96, 31.38], [-6.62, 0.52, 31.37], [-4.48, 3.07, 31.38], [-5.42, 5.35, 31.35], [-8.76, 3.07, 31.41], [-7.82, 5.35, 31.38], [-6.64, 1.72, 30.3], [-3.28, 0.77, 30.26], [-13.32, 3.72, 49.15], [-3.27, 4.7, 49.15], [-3.27, 0.42, 47.93], [-13.32, 2.05, 47.93], [-13.32, 4.93, 48.09], [-3.27, 3.49, 48.09], [-1.12, 0.11, 48.11], [-2.07, 2.37, 48.1], [-12.12, 0.11, 48.11], [-11.17, 2.37, 48.11], [-3.27, 4.48, 46.74], [-13.32, 3.95, 46.74], [-3.27, 0.89, 45.89], [-13.32, 1.58, 45.89], [-13.32, 3.48, 44.68], [-3.27, 4.94, 44.68], [-3.27, 1.98, 44.68], [-13.32, 0.49, 44.68], [-11.2, 3.04, 44.67], [-12.09, 5.38, 44.67], [-2.04, 3.04, 44.67], [-1.15, 5.39, 44.67], [-13.32, 1.56, 43.46], [-3.27, 0.91, 43.46], [-13.32, 3.89, 42.59], [-3.26, 4.54, 42.59], [-3.27, 0.49, 41.37], [-13.32, 1.98, 41.37], [-13.32, 4.96, 41.37], [-3.27, 3.46, 41.37], [-1.15, 0.07, 41.37], [-2.04, 2.4, 41.37], [-12.09, 0.07, 41.37], [-11.2, 2.4, 41.37], [-3.27, 4.54, 40.15], [-13.32, 3.89, 40.15], [-3.27, 0.91, 39.28], [-13.31, 1.56, 39.28], [-13.32, 3.47, 38.06], [-3.27, 4.96, 38.06], [-3.27, 1.99, 38.06], [-13.32, 0.49, 38.06], [-11.2, 3.05, 38.06], [-12.09, 5.38, 38.06], [-2.04, 3.05, 38.06], [-1.15, 5.37, 38.06], [-13.32, 1.56, 36.84], [-3.27, 0.91, 36.84], [-13.32, 3.89, 35.97], [-3.26, 4.54, 35.97], [-3.27, 0.51, 34.75], [-13.32, 1.97, 34.75], [-13.32, 4.96, 34.75], [-3.27, 3.47, 34.75], [-1.15, 0.07, 34.76], [-2.04, 2.41, 34.75], [-12.09, 0.07, 34.76], [-11.2, 2.41, 34.76], [-3.27, 4.56, 33.53], [-13.32, 3.87, 33.54], [-3.26, 0.96, 32.68], [-13.32, 1.52, 32.68], [-13.32, 3.42, 31.48], [-3.27, 5.01, 31.47], [-3.27, 1.96, 31.36], [-13.32, 0.52, 31.37], [-11.16, 3.09, 31.33], [-12.11, 5.35, 31.37], [-2.07, 3.08, 31.32], [-1.13, 5.35, 31.36], [-13.3, 1.7, 30.27], [-9.95, 0.77, 30.29]], "largest_force_eV_per_A": 0.039}, "run_times": ["structure search with the learned potential PET-MAD and D3 (198 atoms): 449 s on 16 vCPUs (Intel Xeon).", "r²SCAN+rVV10 potentials and edges of a bulk crystal in our DFT code, 2 runs (3 to 12 atoms): 4 to 5 s each on 16 vCPUs (AMD EPYC).", "HSE06 band edges of a bulk crystal in our DFT code, 2 runs (3 to 12 atoms): 7 to 9 s each on 16 vCPUs (AMD EPYC).", "r²SCAN+rVV10 relaxation of a slab in our DFT code, 3 runs (54 to 198 atoms): 70 to 1,247 s each on 16 vCPUs (AMD EPYC).", "r²SCAN+rVV10 single point of a slab in our DFT code, 3 runs (54 to 198 atoms): 31 to 366 s each on 16 vCPUs (AMD EPYC, Intel Xeon)."]}